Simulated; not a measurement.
{"formula": "Mg2Se3O8", "space_group": "C2/c", "property": "Bader charges", "method": {"name": "r²SCAN, with Bader's analysis of the density", "program": "our DFT code", "known_error": "In our tests on over 100 crystals, our DFT code's and VASP's mean charges of an element differed by 0.01 e in the median, and by about 0.3 e at most, in perchlorates, where our DFT code's match a calculation with all the electrons."}, "notes": ["Sites are numbered by element in the order of the structure's list, and are given only where an element's atoms differ by 0.05 e or more.", "A Bader charge is not an oxidation state: in a salt it's usually smaller, and in an alloy it also counts how the atoms share the space.", "Our own script averages the atoms' charges, and gives any maximum of the density on a bond between two like atoms of a non-metal or metalloid to those atoms.", "The remaining notes are on the crystal's structure and ground state.", "The gap in r²SCAN is typically 20 to 30% too narrow, by our tests."], "caution": "The crystal's structure or ground state is in some doubt; see the notes after the results.", "structure": {"cell": {"a": 12.593, "b": 5.251, "c": 11.558, "beta": 100.65}, "sites": [["Mg", "8f", 0.2355, 0.1637, 0.3567], ["Se", "4e", 0, 0.8831, 0.25], ["Se", "8f", 0.1463, 0.1405, 0.0682], ["O", "8f", 0.0773, 0.0771, 0.344], ["O", "8f", 0.1129, 0.1378, 0.637], ["O", "8f", 0.2035, 0.3171, 0.1875], ["O", "8f", 0.2421, 0.4929, 0.4664]], "relaxed_in": "r²SCAN", "starting_structure": "a guess, made by putting other elements into another crystal's structure, and relaxing or resizing it with learned potentials"}, "values": {"mean_charges_e": {"Mg": 1.78, "Se": 2.09, "O": -1.23}, "charges_of_unlike_sites_e": {"O1": -1.21, "O2": -1.15, "O3": -1.29, "O4": -1.25}, "mean_basin_volumes_Å3": {"Mg": 4.8, "Se": 15.9, "O": 15.5}}, "ground_state": {"method": "r²SCAN", "program": "our DFT code", "energy_above_hull_meV_per_atom": 21, "magnetic_order": "none"}, "notes_on_the_results": {"notes": ["The basins leave out 4% of the cell, where the density is under 0.001 electrons per bohr³.", "The remaining notes are on the crystal's structure and ground state.", "Learned potentials relaxed some other structures of this formula and put them higher, and DFT didn't calculate them, so one may still be lower."]}, "run_times": {"this_property": ["Our DFT code, r²SCAN single point with Bader charges (26 atoms, 98 k-points): 15 s on 16 vCPUs (AMD EPYC)."]}}